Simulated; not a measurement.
{"formula": "TiMn6Al6", "space_group": "Imm2", "property": "magnetic ground state among collinear orders", "method": {"name": "r²SCAN", "program": "dft", "known_error": "On metals of V to Ni other than oxides and halides in our tests, it told rightly whether a magnet has a net moment or is an antiferromagnet in 82 of 96, made strong magnets' net moments 14% too large on average, and gave moments to 13 of 22 that have no magnetic order. Its competing phases and elements may have used any of our builds. Put on one zero, their energies agreed within 0.13 meV per atom in nine of ten, but about one magnetic run in fifty ended in another state."}, "notes": ["The moments are spins alone, and a site's is that within a sphere whose radius is about 0.4 of its atom's shortest bond.", "A label such as Mn1 counts that element's sites, in the structure's order.", "Plain r²SCAN's moments in the antiferromagnetic metals that we tested were about right where the measured ones are large, but 1 to 2 μB too high where those are about 2 μB or less. Plain r²SCAN also gives moments, small or large, to many metals that have no magnetic order."], "caution": "Some of these results are doubtful; see the notes after them.", "values": {"magnetic_order": "antiferromagnetic", "kind_of_order_is_decided_in_this_method": true, "net_moment_μB_per_formula_unit": 0.0, "site_moments_μB": {"Ti": [0.78, -0.78], "Mn1": [2.89, -2.89], "Mn2": [2.96, -2.96], "Al3": [0.06, -0.06], "Al1": [0.03, -0.03]}, "list_of_orders": [{"order": "the ground state's order (spins opposed in half of the Mn1–Mn2 pairs at 2.53 Å, all of the Mn2–Mn2 pairs at 2.54 Å, all of the Mn1–Ti pairs at 3.20 Å and none of the Mn2–Mn2 pairs at 4.27 Å)", "energy_meV_per_magnetic_atom": -46}, {"order": "spins opposed in half of the Mn1–Mn2 pairs at 2.53 Å, none of the Mn2–Mn2 pairs at 2.54 Å, all of the Mn1–Ti pairs at 3.20 Å and all of the Mn2–Mn2 pairs at 4.27 Å", "energy_meV_per_magnetic_atom": -12.5}, {"order": "spins opposed in half of the Mn1–Mn2 pairs at 2.53 Å, all of the Mn2–Mn2 pairs at 2.54 Å, all of the Mn1–Ti pairs at 3.20 Å and all of the Mn2–Mn2 pairs at 4.27 Å (0.2 μB on Ti)", "energy_meV_per_magnetic_atom": -11.2}, {"order": "Mn opposed to Ti (spins opposed in none of the Mn1–Mn2 pairs at 2.53 Å, none of the Mn2–Mn2 pairs at 2.54 Å, all of the Mn1–Ti pairs at 3.20 Å and none of the Mn2–Mn2 pairs at 4.27 Å) (1.1 μB on Ti)", "energy_meV_per_magnetic_atom": 0}, {"order": "spins opposed in all of the Mn1–Mn2 pairs at 2.53 Å, none of the Mn2–Mn2 pairs at 2.54 Å and none at 4.27 Å (0.1 μB on Ti)", "energy_meV_per_magnetic_atom": 13.4}]}, "structure": {"cell": {"a": 8.591, "b": 8.817, "c": 5.03}, "sites": [["Ti", "2a", 0, 0, 0], ["Mn", "4c", 0.2399, 0, 0.4893], ["Mn", "8e", 0.2478, 0.2541, 0.2213], ["Al", "4c", 0.3359, 0, 0.0041], ["Al", "4d", 0, 0.176, 0.4754], ["Al", "4d", 0, 0.3455, 0.9565]], "relaxed_in": "r²SCAN", "starting_structure": "a guess, made by putting other elements into a known structure and scaling its cell"}, "ground_state": {"method": "r²SCAN", "program": "dft", "energy_above_hull_meV_per_atom": 113}, "notes_on_the_results": {"notes": ["By their coarse meshes of k-points, the list's energies can be several meV off.", "The crystal's relaxation began in space group Immm with 13 atoms in the primitive cell, and didn't keep that symmetry.", "Spins are opposed in all of the Mn1–Mn2 pairs at 2.46 Å and in all of the Mn2–Mn2 pairs at 2.52 Å. The spins form (001) layers 1.2 to 1.3 Å apart, two up and two down.", "This is the lowest state found from 30 collinear starts. The list's distances and energies, per Mn, are from rougher runs with fewer k-points, on the structure relaxed from parallel spins. With the two compared states relaxed and with the full k-points, this state lies 108 meV per Mn below the state that parallel spins led to. Some spins of a parallel start turned over by themselves, so there is no relaxed parallel state to compare with. The list leaves out further states, from −4.7 up.", "This order ends lower than in the list, after a relaxation that shifts atoms by up to 0.13 Å."]}}